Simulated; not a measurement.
{"series": "Adsorption of pyridine on NHx-ended silicon nitride, beyond DFT", "what_changes": "its form and face", "about": "These values are gathered from the members' own records, and the series may have further members that aren't given here. A pair of members is compared in the methods that have both. The methods disagree on it if two put it in opposite orders, each by more than any stated margin, and it's otherwise too close to tell if one is within that margin. Signs are counted likewise. A percentage is null where the mean size is within the margin. Agreement between methods doesn't show that they're right.", "quantities": [{"quantity": "adsorption energy, in eV", "methods_and_checks": ["Plane-wave PAW DFT, with one adsorbate in a periodic slab's cell. A learned potential proposed the poses, r²SCAN+rVV10 relaxed the best, and the other functionals took its lowest structure, which they relaxed again on metals and left as it was elsewhere, so another form may be lower in them. Each value is for the lowest structure found in which the adsorbate stays whole, counted from the clean slab and the free adsorbate, and is negative for binding. A member that reacted in every start, or in effect in its lowest structure, is missing. Reactions weren't searched for and no barrier was calculated, so a member with no remark on a lower product may be only metastable too. Members can also differ in their cell, as each one's coverage shows, and unlike surfaces in their slab's thickness and in how fully they're ended. The methods beyond DFT are single points on r²SCAN+rVV10's structures. The RPA takes the whole slab and PBEsol's orbitals, and rSE adds renormalised single excitations. A CCSD(T)-corrected value is RPA+rSE's on the slab, or failing that r²SCAN+rVV10's, plus CCSD(T)'s difference from it on a capped cluster."], "members": [{"member": "β-Si₃N₄(0001) with 6.0 NH₂ and 6.0 NH per nm²", "note": "0.7 per nm²; no bond to the surface; in r²SCAN+rVV10 its class is unchecked against measurements; in CCSD(T) its class is unchecked against measurements", "CCSD(T)-corrected": -0.37, "RPA+rSE": -0.38, "RPA": -0.31, "r²SCAN+rVV10": -0.42, "rev-vdW-DF2": -0.35, "RPBE-D3": -0.43, "HSE06-D3": -0.45, "ωB97M-V": -0.46}, {"member": "amorphous Si₃N₄ with 4.3 NH₂ and 4.3 NH per nm²", "note": "0.9 per nm²; N bonded to the surface's Si at 2.17 Å; counted from a metastable form of the clean slab; in r²SCAN+rVV10 its class is unchecked against measurements; in CCSD(T) its class is unchecked against measurements", "CCSD(T)-corrected": -0.64, "RPA+rSE": -0.73, "RPA": -0.54, "r²SCAN+rVV10": -0.73, "rev-vdW-DF2": -0.65, "RPBE-D3": -0.65, "HSE06-D3": -0.75, "ωB97M-V": -0.75}], "agreement": {"margin": 0.05, "all methods": {"on_each_member's_sign": {"agree": 2, "disagree": 0}, "on_each_pair's_order": {"agree": 1, "disagree": 0}}, "RPA+rSE against CCSD(T)-corrected": {"on_each_member's_sign": {"agree": 2, "disagree": 0}, "on_each_pair's_order": {"agree": 1, "disagree": 0}, "mean_difference": -0.05, "mean_absolute_difference_as_percent_of_the_mean_size": 9.9, "mean_absolute_difference_in_changes_between_members_as_percent_of_their_mean_size": 29.6}, "RPA against CCSD(T)-corrected": {"on_each_member's_sign": {"agree": 2, "disagree": 0}, "on_each_pair's_order": {"agree": 1, "disagree": 0}, "mean_difference": 0.08, "mean_absolute_difference_as_percent_of_the_mean_size": 15.8, "mean_absolute_difference_in_changes_between_members_as_percent_of_their_mean_size": 14.8}, "r²SCAN+rVV10 against CCSD(T)-corrected": {"on_each_member's_sign": {"agree": 2, "disagree": 0}, "on_each_pair's_order": {"agree": 1, "disagree": 0}, "mean_difference": -0.07, "mean_absolute_difference_as_percent_of_the_mean_size": 13.9, "mean_absolute_difference_in_changes_between_members_as_percent_of_their_mean_size": 14.8}, "rev-vdW-DF2 against CCSD(T)-corrected": {"on_each_member's_sign": {"agree": 2, "disagree": 0}, "on_each_pair's_order": {"agree": 1, "disagree": 0}, "mean_difference": 0.005, "mean_absolute_difference_as_percent_of_the_mean_size": 3.0, "mean_absolute_difference_in_changes_between_members_as_percent_of_their_mean_size": 11.1}, "RPBE-D3 against CCSD(T)-corrected": {"on_each_member's_sign": {"agree": 2, "disagree": 0}, "on_each_pair's_order": {"agree": 1, "disagree": 0}, "mean_difference": -0.035, "mean_absolute_difference_as_percent_of_the_mean_size": 6.9, "mean_absolute_difference_in_changes_between_members_as_percent_of_their_mean_size": 18.5}, "HSE06-D3 against CCSD(T)-corrected": {"on_each_member's_sign": {"agree": 2, "disagree": 0}, "on_each_pair's_order": {"agree": 1, "disagree": 0}, "mean_difference": -0.095, "mean_absolute_difference_as_percent_of_the_mean_size": 18.8, "mean_absolute_difference_in_changes_between_members_as_percent_of_their_mean_size": 11.1}, "ωB97M-V against CCSD(T)-corrected": {"on_each_member's_sign": {"agree": 2, "disagree": 0}, "on_each_pair's_order": {"agree": 1, "disagree": 0}, "mean_difference": -0.1, "mean_absolute_difference_as_percent_of_the_mean_size": 19.8, "mean_absolute_difference_in_changes_between_members_as_percent_of_their_mean_size": 7.4}}}]}